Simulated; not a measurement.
{"material": "R-3m GeSb₂Te₄(0001) on Fd-3m C(111)", "family": "junctions of semiconductors and insulators", "design": {"substrate": "C", "film": "GeSb2Te4", "fit": 1}, "method": "One abrupt interface between two stoichiometric slabs in vacuum, at 0 K, with the film strained to the substrate. Indices are on the axes of each space group's standard setting. Each crystal was relaxed beforehand in r²SCAN+rVV10 in VASP. The learned potential PET-MAD ranked its faces and endings, and with D3 chose the arrangement, and but for magnetic metals and some other magnets set the film's thinning and inner displacements and each slab's far face, which DFT holds as they are. r²SCAN+rVV10 in our DFT code (PAW, 480 eV, dipole correction) relaxed up to 6 Å on each side of the interface, and the same atoms of each slab alone, for up to three pairs of endings. The values are those of the pair with the highest work of separation less the cost of its two cuts, which is the potential's less what the bare slabs gain in DFT. A bare slab of diamond, Si, Ge or SiC is then run again, as a single point, from parallel spins on its atoms that lack a fourth neighbour. If that lowers it by over 0.02 J/m², the joined cell is run from the same start. A cell that spin lowers by over 0.005 J/m², and leaves with a force of over 0.3 eV/Å, is relaxed again with it, and each cell's lowest state counts. That is done for the first pair of endings, and for any other that trails it by less than the first's bare slabs gain plus 0.15 J/m², and their ranking then counts each joined cell's gain too. Band edges are those of the unstrained bulk crystals in HSE06, plus any spin–orbit shift, lined up by the atoms' potentials in each slab's middle, and followed to the interface along any field there. The spin–orbit shifts of GeSb₂Te₄ are HSE06's own, on that build. They're how far the whole zone's edges move, against the mean potential, when the coupling is turned on.", "check_against_measurements": {"summary": "The valence offsets were compared with published measurements on 103 pairs, whatever face was measured, and the conduction offsets on 40, many of them derived from measured gaps. They were 0.91 and 0.93 eV off (root mean square). Half of the valence offsets were within 0.38 eV, but 19 missed by over 1 eV, and the worst by 3.9 eV. Sorted afterwards, those with a face that is said to be made neutral by a partly filled plane, or with a warning of a field, did no better than predicting no change, and those with a gap of over 6 eV were about 1.2 eV off. The work and the dipole are unchecked. About a fifth of the library was added after this comparison: most of its magnets, ordered alloys and semimetals, every crystal of over 24 atoms, and those with Pr, Nd or a noble gas.", "properties": {"valence offset": {"bar": "missed, with a mean error in a change of 0.92 eV, against a bar of 0.35 and 1.76 for predicting no change", "least_change_taken_as_resolved": "0.95 eV"}, "conduction offset": {"bar": "missed, with a mean error in a change of 0.70 eV, against a bar of 0.35 and 1.42 for predicting no change", "least_change_taken_as_resolved": "0.95 eV"}}}, "known_limit": "Our DFT code often warns that a k-mesh, which is shifted off Γ, lacks the crystal's symmetry. For 107 bulk crystals with that warning, the HSE06 gaps were within 0.1 eV of VASP's. Its effect on the slabs is untested.", "warnings": ["GeSb₂Te₄ is a small ordered cell, which stands for a crystal whose mixed atoms are usually disordered. Its gap and band edges may differ from a random one's by a few tenths of an eV.", "Nothing tests how far the two crystals would react in time, or whether this interface could be grown. Other faces, endings or oxygen contents can give very different values."], "caution": "Some of these results are doubtful; see the notes after them.", "substrate": {"formula": "C", "space_group": "Fd-3m", "lattice_lengths_A": [3.559, 3.559, 3.559], "face": "(111)", "cells_in_the_ending": 1, "outer_planes_before_relaxing": "C, C at 0.5 Å, C at 2.1 Å, C at 2.6 Å", "hse06_gap_eV": 5.3, "r2scan_rvv10_gap_without_spin_orbit_coupling_eV": 4.34, "spin_orbit_coupling_included": false, "bare_ionisation_energy_eV": null, "bare_electron_affinity_eV": null}, "film": {"formula": "GeSb2Te4", "space_group": "R-3m", "lattice_lengths_A": [4.26, 4.26, 41.25], "face": "(0001)", "cells_in_the_ending": 1, "outer_planes_before_relaxing": "Te, Sb at 1.7 Å", "on_the_relaxed_bare_face": "each element's outermost atom lies at a depth of 0.0 Å for Te, 1.7 Å for Sb and 5.3 Å for Ge", "note": "The lattice lengths are the unstrained crystal's, and the bare levels the strained film's.", "hse06_gap_eV": 0.12, "r2scan_rvv10_gap_without_spin_orbit_coupling_eV": 0.31, "spin_orbit_coupling_included": true, "bare_ionisation_energy_eV": 4.7, "bare_electron_affinity_eV": 4.58}, "fit": "1 cell of GeSb₂Te₄(0001) on 3 of C(111), with [11-20] along [1-21], in 16.5 Å² and 59 atoms; the film is strained by +2.3% and +2.3% in the plane and −2.6% along its normal", "values": {"valence_offset_eV": null, "conduction_offset_eV": null, "work_of_separation_J_per_m2": null, "shortest_distance_across_A": null, "interface_dipole_eV": null, "alignment": null}, "standard_errors": {}, "definitions": {"valence_offset_eV": "The film's valence edge less the substrate's.", "conduction_offset_eV": "The film's conduction edge less the substrate's.", "work_of_separation_J_per_m2": "The energy to part the interface into two relaxed slabs, with the film still strained.", "shortest_distance_across_A": "The shortest distance between an atom of the substrate and one of the film.", "interface_dipole_eV": "How far joining raises the film's levels against the substrate's, from where a common vacuum level puts them."}, "search": ["C ends, before relaxing and in one cell of its face, in C, C at 0.5 Å, C at 2.1 Å, C at 2.6 Å", "GeSb₂Te₄ ends, before relaxing and in one cell of its face, in Te, Sb at 1.7 Å", "the far face of C, away from the interface, is capped with hydrogen, which the count of atoms includes"], "other_endings": [], "bonding": null, "structure": {"cell_A": [[0.0, 4.359, 0.0], [-3.775, -2.179, 0.0], [0.0, 0.0, 53.76]], "symbols": "C C C C C C C C C C C C C C H C C C C C C C C C C C C C C H C C C C C C C C C C C C C C H Te Sb Te Ge Te Sb Te Te Sb Te Ge Te Sb Te", "substrate_atoms": 45, "positions_from_the_learned_potential_A": [[-1.26, 0.73, 8.02], [-2.52, 1.45, 8.5], [-2.52, 1.45, 10.05], [-2.52, -0.0, 10.56], [-2.52, 0.0, 12.1], [-1.26, 0.73, 12.61], [-1.26, 0.73, 14.15], [-2.52, 1.45, 14.66], [-2.52, 1.45, 16.21], [-2.52, 0.0, 16.72], [-2.51, -0.0, 18.26], [-1.26, 0.73, 18.78], [-1.26, 0.73, 20.44], [-2.56, 1.43, 20.8], [-1.26, 0.73, 6.92], [-2.52, 2.91, 8.02], [-3.77, -0.73, 8.5], [-3.77, -0.73, 10.05], [-3.77, 2.18, 10.56], [0.0, 0.0, 12.1], [-2.52, -1.45, 12.61], [-2.52, -1.45, 14.15], [0.0, 1.45, 14.66], [0.0, 1.45, 16.21], [0.0, 0.0, 16.72], [-0.0, 0.01, 18.26], [-2.52, -1.45, 18.77], [-2.52, -1.45, 20.43], [-3.77, -0.68, 20.81], [-2.51, 2.91, 6.92], [-3.77, 0.73, 8.02], [-1.26, 3.63, 8.5], [-1.26, 3.63, 10.05], [-1.26, 2.18, 10.56], [-1.26, 2.18, 12.1], [-0.0, 2.91, 12.61], [-0.0, 2.91, 14.15], [-1.26, -0.73, 14.66], [-1.26, -0.73, 16.21], [-1.26, 2.18, 16.72], [-1.26, 2.18, 18.26], [-0.0, 2.91, 18.73], [-0.0, 2.91, 20.23], [-1.22, 3.61, 20.81], [-3.77, 0.73, 6.92], [-1.18, 0.73, 46.84], [-3.7, 0.73, 45.19], [-2.44, 2.91, 43.21], [-1.19, 0.73, 41.59], [-3.7, 0.73, 39.93], [-2.44, 2.91, 37.96], [-1.18, 0.73, 36.31], [-3.7, 0.73, 33.47], [-2.44, 2.91, 31.82], [-1.18, 0.73, 29.86], [-3.7, 0.73, 28.2], [-2.43, 2.91, 26.6], [-1.23, 0.73, 24.66], [-3.75, 0.73, 22.78]], "relaxed_positions_A": [[-1.26, 0.73, 8.02], [-2.52, 1.45, 8.5], [-2.52, 1.45, 10.05], [-2.52, -0.0, 10.56], [-2.52, 0.0, 12.1], [-1.26, 0.73, 12.61], [-1.26, 0.73, 14.15], [-2.52, 1.45, 14.66], [-2.52, 1.45, 16.21], [-2.52, 0.0, 16.72], [-2.51, -0.0, 18.27], [-1.26, 0.73, 18.78], [-1.26, 0.72, 20.44], [-2.55, 1.44, 20.79], [-1.26, 0.73, 6.92], [-2.52, 2.91, 8.02], [-3.77, -0.73, 8.5], [-3.77, -0.73, 10.05], [-3.77, 2.18, 10.56], [0.0, 0.0, 12.1], [-2.52, -1.45, 12.61], [-2.52, -1.45, 14.15], [0.0, 1.45, 14.66], [0.0, 1.45, 16.21], [0.0, 0.0, 16.72], [0.0, 0.0, 18.27], [-2.52, -1.45, 18.78], [-2.52, -1.45, 20.41], [-3.77, -0.69, 20.79], [-2.51, 2.91, 6.92], [-3.77, 0.73, 8.02], [-1.26, 3.63, 8.5], [-1.26, 3.63, 10.05], [-1.26, 2.18, 10.56], [-1.26, 2.18, 12.1], [0.0, 2.91, 12.61], [0.0, 2.91, 14.15], [-1.26, -0.73, 14.66], [-1.26, -0.73, 16.21], [-1.26, 2.18, 16.72], [-1.26, 2.18, 18.27], [0.0, 2.91, 18.74], [0.0, 2.9, 20.26], [-1.23, 3.61, 20.8], [-3.77, 0.73, 6.92], [-1.19, 0.74, 46.76], [-3.71, 0.74, 45.1], [-2.45, 2.92, 43.13], [-1.2, 0.74, 41.5], [-3.71, 0.74, 39.84], [-2.45, 2.92, 37.88], [-1.19, 0.74, 36.22], [-3.71, 0.74, 33.39], [-2.46, 2.92, 31.74], [-1.2, 0.74, 29.77], [-3.71, 0.74, 28.12], [-2.43, 2.95, 26.52], [-1.27, 0.75, 24.59], [-3.77, 0.76, 22.85]], "largest_force_eV_per_A": 0.056}, "spins_of_the_dangling_bonds": ["from a start with parallel spins, and in our DFT code's spheres, the 3 atoms with dangling bonds on C's joining face keep 0.37 µB when it's bare, and 0.03 to 0.08 µB in the joined cell", "spin on the dangling bonds of its joining face lowers C's bare slab by 1.25 J/m², once it's relaxed again", "starting the dangling bonds with spin lowers the joined cell by 0.03 J/m²"], "notes_on_the_results": {"warnings": ["Alone, the slab of C has states deep in its gap, as a face that isn't fully reconstructed does. Its bare levels, the dipole and the work may therefore be far from a real surface's, and so may the line-up where the crystals hardly bond.", "Spin–orbit coupling may close or invert GeSb₂Te₄'s gap, so its edges may be out by a few tenths of an eV.", "The joined cell has next to no gap in r²SCAN, so the offsets depend on how the states there are filled.", "The dangling bonds' spins were started only in the collinear ways that the method names, on structures that were found without them. r²SCAN often favours magnetism too much, and the real face may have none.", "The comparison with measurements had no search of the whole zone, and took every spin–orbit shift from r²SCAN, so it doesn't test how the edges of GeSb₂Te₄ are found here."], "why_null": "Values of bare_ionisation_energy_eV, bare_electron_affinity_eV, work_of_separation_J_per_m2, interface_dipole_eV, valence_offset_eV, conduction_offset_eV, shortest_distance_across_A, alignment and bonding that aren't known to be sound are left out."}, "run_times": ["structure search with the learned potential PET-MAD and D3 (59 atoms): 178 s on 16 vCPUs (AMD EPYC).", "r²SCAN+rVV10 potentials and edges of a bulk crystal in our DFT code, 2 runs (2 to 7 atoms): 7 to 18 s each on 16 vCPUs (AMD EPYC, Intel Xeon).", "HSE06 band edges of a bulk crystal in our DFT code, 2 runs (2 to 7 atoms): 4 to 31 s each on 16 vCPUs (AMD EPYC).", "r²SCAN+rVV10 relaxation of a slab in our DFT code, 4 runs (14 to 59 atoms): 50 to 80 s each on 16 vCPUs (AMD EPYC, Intel Xeon).", "r²SCAN+rVV10 single point of a slab in our DFT code, 3 runs (14 to 59 atoms): 10 to 32 s each on 16 vCPUs (AMD EPYC, Intel Xeon).", "r²SCAN+rVV10 single point of a slab, from further starts of its spins, in our DFT code, 3 runs (45 to 59 atoms): 17 to 159 s each on 16 vCPUs (AMD EPYC, Intel Xeon).", "r²SCAN+rVV10 relaxation of a slab, from further starts of its spins, in our DFT code (45 atoms): 352 s on 16 vCPUs (Intel Xeon).", "HSE06 band edges of C, at listed points and over the zone, in our DFT code (2 atoms): 6 s on 16 vCPUs (AMD EPYC).", "HSE06 band edges of GeSb₂Te₄, at listed points and over the zone, in our DFT code (7 atoms): 35 s on 16 vCPUs (Intel Xeon).", "HSE06 band edges of GeSb₂Te₄ over the zone, without and with spin–orbit coupling, each started from r²SCAN, in our DFT code (7 atoms): 131 s on 16 vCPUs (Intel Xeon)."]}